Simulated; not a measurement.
{"material": "P-3m1 Ho₂O₂Se(0001) on P-3m1 ZrS₂(0001)", "family": "junctions of semiconductors and insulators", "design": {"substrate": "ZrS2", "film": "Ho2O2Se", "fit": 1}, "method": "One abrupt interface between two stoichiometric slabs in vacuum, at 0 K, with the film strained to the substrate. Indices are on the axes of each space group's standard setting. Each crystal was relaxed beforehand in r²SCAN+rVV10 in VASP. The learned potential PET-MAD ranked its faces and endings, and with D3 chose the arrangement, and but for magnetic metals and some other magnets set the film's thinning and inner displacements and each slab's far face, which DFT holds as they are. r²SCAN+rVV10 in our DFT code (PAW, 480 eV, dipole correction) relaxed up to 6 Å on each side of the interface, and the same atoms of each slab alone, for up to three pairs of endings. The values are those of the pair with the highest work of separation less the cost of its two cuts, which is the potential's less what the bare slabs gain in DFT. Band edges are those of the unstrained bulk crystals in HSE06, plus any spin–orbit shift from r²SCAN in VASP, lined up by the atoms' potentials in each slab's middle, and followed to the interface along any field there.", "check_against_measurements": {"summary": "The valence offsets were compared with published measurements on 103 pairs, whatever face was measured, and the conduction offsets on 40, many of them derived from measured gaps. They were 0.91 and 0.93 eV off (root mean square). Half of the valence offsets were within 0.38 eV, but 19 missed by over 1 eV, and the worst by 3.9 eV. Sorted afterwards, those with a face that is said to be made neutral by a partly filled plane, or with a warning of a field, did no better than predicting no change, and those with a gap of over 6 eV were about 1.2 eV off. The work and the dipole are unchecked. About a fifth of the library was added after this comparison: most of its magnets, ordered alloys and semimetals, every crystal of over 24 atoms, and those with Pr, Nd or a noble gas.", "properties": {"valence offset": {"bar": "missed, with a mean error in a change of 0.92 eV, against a bar of 0.35 and 1.76 for predicting no change", "least_change_taken_as_resolved": "0.95 eV"}, "conduction offset": {"bar": "missed, with a mean error in a change of 0.70 eV, against a bar of 0.35 and 1.42 for predicting no change", "least_change_taken_as_resolved": "0.95 eV"}}}, "known_limit": "Where our DFT code holds a lanthanide's 4f shell in the core, it uses pslibrary's PAW files with an added f projector. That projector was set by agreement with VASP, so a repeat in VASP isn't wholly independent.", "warnings": ["The 4f electrons of Ho are held in the core, as for a trivalent atom, by pslibrary's PAW files with an added f projector that was set by agreement with VASP.", "Nothing tests how far the two crystals would react in time, or whether this interface could be grown. Other faces, endings or oxygen contents can give very different values."], "caution": "Some of these results are doubtful; see the notes after them.", "substrate": {"formula": "ZrS2", "space_group": "P-3m1", "lattice_lengths_A": [3.678, 3.678, 5.856], "face": "(0001)", "cells_in_the_ending": 1, "outer_planes_before_relaxing": "S, Zr at 1.4 Å, S at 2.9 Å", "on_the_relaxed_bare_face": "each element's outermost atom lies at a depth of 0.0 Å for S and 1.4 Å for Zr", "hse06_gap_eV": 1.67, "r2scan_rvv10_gap_without_spin_orbit_coupling_eV": 1.17, "spin_orbit_coupling_included": true, "bare_ionisation_energy_eV": 6.84, "bare_electron_affinity_eV": 5.17}, "film": {"formula": "Ho2O2Se", "space_group": "P-3m1", "lattice_lengths_A": [3.79, 3.79, 6.744], "face": "(0001)", "cells_in_the_ending": 1, "outer_planes_before_relaxing": "O, Ho at 0.6 Å, Se at 2.5 Å", "on_the_relaxed_bare_face": "each element's outermost atom lies at a depth of 0.0 Å for O, 0.6 Å for Ho and 2.6 Å for Se", "note": "The lattice lengths are the unstrained crystal's, and the bare levels the strained film's.", "hse06_gap_eV": 2.96, "r2scan_rvv10_gap_without_spin_orbit_coupling_eV": 2.48, "spin_orbit_coupling_included": true, "bare_ionisation_energy_eV": 4.93, "bare_electron_affinity_eV": 1.96}, "fit": "1 cell of Ho₂O₂Se(0001) on 1 of ZrS₂(0001), with [2-1-10] along [11-20], in 11.7 Å² and 27 atoms; the film is strained by −2.9% and −2.9% in the plane and +2.3% along its normal", "values": {"valence_offset_eV": 1.12, "conduction_offset_eV": 2.41, "work_of_separation_J_per_m2": 0.53, "shortest_distance_across_A": 3.07, "interface_dipole_eV": -0.79, "alignment": "staggered (type II), with the lower conduction edge in ZrS₂ and the higher valence edge in Ho₂O₂Se"}, "standard_errors": {}, "definitions": {"valence_offset_eV": "The film's valence edge less the substrate's.", "conduction_offset_eV": "The film's conduction edge less the substrate's.", "work_of_separation_J_per_m2": "The energy to part the interface into two relaxed slabs, with the film still strained.", "shortest_distance_across_A": "The shortest distance between an atom of the substrate and one of the film.", "interface_dipole_eV": "How far joining raises the film's levels against the substrate's, from where a common vacuum level puts them."}, "search": ["the learned potential PET-MAD, with D3's dispersion, relaxed 32 placings, and has a work of separation of 0.76 J/m² for this one", "ZrS₂ ends, before relaxing and in one cell of its face, in S, Zr at 1.4 Å, S at 2.9 Å", "Ho₂O₂Se ends, before relaxing and in one cell of its face, in O, Ho at 0.6 Å, Se at 2.5 Å", "the potential has no spin, and was given Y in place of Ho"], "other_endings": [], "bonding": "shortest distance across 3.07 Å (Ho–S, the film's atom first); contacts within 1.17 times their covalent radii and 0.7 Å of both atoms' shortest: Ho–S 8.5 per nm² at 3.07 Å", "structure": {"cell_A": [[3.678, 0.0, 0.0], [-1.839, 3.185, 0.0], [0.0, 0.0, 56.0]], "symbols": "S Zr S S Zr S S Zr S S Zr S O Ho Se Ho O O Ho Se Ho O O Ho Se Ho O", "substrate_atoms": 12, "positions_from_the_learned_potential_A": [[1.84, 1.05, 6.99], [1.84, 3.17, 8.43], [-0.0, 2.12, 9.86], [1.84, 1.06, 12.78], [0.0, 0.0, 14.22], [0.0, 2.12, 15.66], [1.84, 1.06, 18.64], [0.0, 0.0, 20.08], [0.0, 2.12, 21.52], [1.85, 1.05, 24.44], [-1.83, 3.17, 25.85], [0.01, 2.11, 27.32], [0.01, 2.11, 49.01], [1.85, 1.05, 48.39], [-1.83, 3.17, 46.36], [0.01, 2.11, 44.33], [1.85, 1.05, 43.72], [0.01, 2.11, 42.02], [1.85, 1.05, 41.42], [-1.83, 3.17, 39.42], [0.01, 2.11, 37.42], [1.85, 1.05, 36.82], [0.01, 2.11, 35.12], [1.85, 1.05, 34.47], [-1.83, 3.17, 32.47], [0.01, 2.11, 30.4], [1.85, 1.05, 29.88]], "relaxed_positions_A": [[1.84, 1.05, 6.99], [1.84, 3.17, 8.43], [-0.0, 2.12, 9.86], [1.84, 1.06, 12.78], [0.0, 0.0, 14.22], [0.0, 2.12, 15.66], [1.84, 1.06, 18.64], [0.0, 0.0, 20.08], [0.0, 2.12, 21.52], [1.85, 1.05, 24.47], [-1.84, 3.18, 25.9], [-0.0, 2.12, 27.37], [0.02, 2.11, 48.98], [1.85, 1.04, 48.36], [-1.82, 3.17, 46.33], [0.01, 2.11, 44.3], [1.85, 1.05, 43.68], [0.02, 2.11, 41.98], [1.85, 1.05, 41.39], [-1.82, 3.17, 39.38], [0.02, 2.11, 37.38], [1.85, 1.05, 36.79], [0.02, 2.11, 35.09], [1.86, 1.04, 34.49], [-1.83, 3.17, 32.49], [-0.01, 2.12, 30.44], [1.83, 1.06, 29.92]], "largest_force_eV_per_A": 0.02}, "notes_on_the_results": {"warnings": ["In the slab of Ho₂O₂Se, the elements' potentials have shifted from the bulk's by amounts that differ by 0.32 eV, and their mean places its edges.", "The joined cell has next to no gap in r²SCAN, so the offsets depend on how the states there are filled."]}, "run_times": ["structure search with the learned potential PET-MAD and D3 (27 atoms): 66 s on 16 vCPUs (AMD EPYC).", "r²SCAN+rVV10 potentials and edges of a bulk crystal in our DFT code, 2 runs (3 to 5 atoms): 5 to 11 s each on 16 vCPUs (AMD EPYC, Intel Xeon).", "HSE06 band edges of a bulk crystal in our DFT code (3 atoms): 8 s on 16 vCPUs (AMD EPYC).", "HSE06 band edges of a bulk crystal in our DFT code (5 atoms): 34 s on 16 vCPUs (AMD EPYC).", "r²SCAN+rVV10 relaxation of a slab in our DFT code, 3 runs (12 to 27 atoms): 27 to 64 s each on 16 vCPUs (AMD EPYC, Intel Xeon).", "r²SCAN+rVV10 single point of a slab in our DFT code, 3 runs (12 to 27 atoms): 6 to 66 s each on 16 vCPUs (AMD EPYC, Intel Xeon)."]}